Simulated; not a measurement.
{"series": "Wet etching of Si(SiH₃)₃–Br by OH⁻", "what_changes": "the number of explicit waters", "about": "These values are gathered from the members' own records, and the series may have further members that aren't given here. A pair of members is compared in the methods that have both. The methods disagree on it if two put it in opposite orders, each by more than any stated margin, and it's otherwise too close to tell if one is within that margin. Signs are counted likewise. A percentage is null where the mean size is within the margin. Agreement between methods doesn't show that they're right.", "quantities": [{"quantity": "the free-energy barrier at 25 °C, in kJ/mol, as the largest rise from the separate reactants, their complex or an intermediate", "methods_and_checks": ["Each cluster is a free molecule, whose name gives the bond that breaks after a dash, or as atoms 1 and 2 of its SMILES, and one step's rate isn't a film's etch rate. The functionals' values are def2-TZVPD single points by PySCF 2.15.1, in SMD water unless another continuum is named, on B3LYP-D4's structures, which a learned potential proposed, and with B3LYP-D4's vibrations. Any CCSD(T) is Psi4 1.11's DLPNO, with MP2's correction to the basis limit and ωB97M-V's solvation. The separate reactants are the cluster alone, and the etchant with its waters, each at 1 mol/L but for water, which is pure. Every method's barrier is along the path whose top is the lowest found by ωB97M-V, though it may start from a minimum beside that path, and every method's highest free energy is on that same path, which needn't be the lowest by the other methods. These calculations missed their check against measurements. ωB97M-V's barriers are 13 kJ/mol (17%) off on average for molecules in water, and order 49 of 53 clearly different pairs rightly, but its differences are about as far off as the measured ones are large. Against films' etch rates it's 27 kJ/mol (30%) off for Si, Ge and their compounds, and 44 (54%) too low for metals' oxides. It orders only 24 of 35 clear pairs of films rightly, and wrongly makes nitride faster than silica in dilute HF, and Ge slower than Si in H₂O₂.", {"for": ["no further water molecules", "1 further water molecule"], "about": "The continuum alone hydrates a small ion too weakly, so with few waters the separate reactants lie too high, by tens of kJ/mol where there are none, and the levels above them are too low. The barrier can still be much higher, with so little water to carry a proton or hydrate the group that leaves."}, "Water's own path also runs in such a bath, so a barrier above water's doesn't mean that this etchant slows the step."], "members": [{"member": "no further water molecules", "note": "Direct. Its record lists a doubt.", "ωB97M-V": 19.0, "PBE0-D3(BJ)": 21.7, "r²SCAN-D4": 17.3, "LC-ωPBE-D3(BJ)": 23.1, "CCSD(T)": 20.9, "ωB97M-V in C-PCM": 21.5}, {"member": "1 further water molecule", "note": "Direct. Its record lists a doubt.", "ωB97M-V": 28.7, "PBE0-D3(BJ)": 33.8, "r²SCAN-D4": 29.2, "LC-ωPBE-D3(BJ)": 33.0, "CCSD(T)": 32.9, "ωB97M-V in C-PCM": 30.6}, {"member": "2 further water molecules", "note": "Direct. Its record lists a doubt.", "ωB97M-V": 32.3, "PBE0-D3(BJ)": 40.2, "r²SCAN-D4": 33.7, "LC-ωPBE-D3(BJ)": 37.8, "ωB97M-V in C-PCM": 33.7}, {"member": "3 further water molecules", "note": "Direct. Its record lists a doubt.", "ωB97M-V": 30.7, "PBE0-D3(BJ)": 34.9, "r²SCAN-D4": 31.8, "LC-ωPBE-D3(BJ)": 34.2, "CCSD(T)": 35.5, "ωB97M-V in C-PCM": 36.5}, {"member": "4 further water molecules", "note": "Direct. Its record lists a doubt.", "ωB97M-V": 36.9, "PBE0-D3(BJ)": 39.3, "r²SCAN-D4": 37.2, "LC-ωPBE-D3(BJ)": 40.7, "ωB97M-V in C-PCM": 33.5}, {"member": "6 further water molecules", "note": "Direct. Its record lists a doubt.", "ωB97M-V": 36.7, "PBE0-D3(BJ)": 38.7, "r²SCAN-D4": 35.2, "LC-ωPBE-D3(BJ)": 42.0, "ωB97M-V in C-PCM": 33.2}], "agreement": {"margin": 4.0, "all methods": {"on_each_member's_sign": {"agree": 6, "disagree": 0}, "on_each_pair's_order": {"agree": 5, "disagree": 0, "too_close_to_tell": 10}}, "PBE0-D3(BJ) against ωB97M-V": {"on_each_member's_sign": {"agree": 6, "disagree": 0}, "on_each_pair's_order": {"agree": 8, "disagree": 0, "too_close_to_tell": 7}, "mean_difference": 4.05, "mean_absolute_difference_as_percent_of_the_mean_size": 13.2, "mean_absolute_difference_in_changes_between_members_as_percent_of_their_mean_size": 34.0}, "r²SCAN-D4 against ωB97M-V": {"on_each_member's_sign": {"agree": 6, "disagree": 0}, "on_each_pair's_order": {"agree": 8, "disagree": 0, "too_close_to_tell": 7}, "mean_difference": 0.0167, "mean_absolute_difference_as_percent_of_the_mean_size": 3.5, "mean_absolute_difference_in_changes_between_members_as_percent_of_their_mean_size": 20.4}, "LC-ωPBE-D3(BJ) against ωB97M-V": {"on_each_member's_sign": {"agree": 6, "disagree": 0}, "on_each_pair's_order": {"agree": 10, "disagree": 0, "too_close_to_tell": 5}, "mean_difference": 4.42, "mean_absolute_difference_as_percent_of_the_mean_size": 14.4, "mean_absolute_difference_in_changes_between_members_as_percent_of_their_mean_size": 12.8}, "ωB97M-V in C-PCM against ωB97M-V": {"on_each_member's_sign": {"agree": 6, "disagree": 0}, "on_each_pair's_order": {"agree": 5, "disagree": 0, "too_close_to_tell": 10}, "mean_difference": 0.783, "mean_absolute_difference_as_percent_of_the_mean_size": 10.0, "mean_absolute_difference_in_changes_between_members_as_percent_of_their_mean_size": 56.2}, "CCSD(T) against ωB97M-V": {"on_each_member's_sign": {"agree": 3, "disagree": 0}, "on_each_pair's_order": {"agree": 2, "disagree": 0, "too_close_to_tell": 1}, "mean_difference": 3.63, "mean_absolute_difference_as_percent_of_the_mean_size": 13.9, "mean_absolute_difference_in_changes_between_members_as_percent_of_their_mean_size": 24.8}}}, {"quantity": "the path's highest free energy above the separate reactants at 25 °C, in kJ/mol", "methods_and_checks": ["Each cluster is a free molecule, whose name gives the bond that breaks after a dash, or as atoms 1 and 2 of its SMILES, and one step's rate isn't a film's etch rate. The functionals' values are def2-TZVPD single points by PySCF 2.15.1, in SMD water unless another continuum is named, on B3LYP-D4's structures, which a learned potential proposed, and with B3LYP-D4's vibrations. Any CCSD(T) is Psi4 1.11's DLPNO, with MP2's correction to the basis limit and ωB97M-V's solvation. The separate reactants are the cluster alone, and the etchant with its waters, each at 1 mol/L but for water, which is pure. Every method's barrier is along the path whose top is the lowest found by ωB97M-V, though it may start from a minimum beside that path, and every method's highest free energy is on that same path, which needn't be the lowest by the other methods. These calculations missed their check against measurements. ωB97M-V's barriers are 13 kJ/mol (17%) off on average for molecules in water, and order 49 of 53 clearly different pairs rightly, but its differences are about as far off as the measured ones are large. Against films' etch rates it's 27 kJ/mol (30%) off for Si, Ge and their compounds, and 44 (54%) too low for metals' oxides. It orders only 24 of 35 clear pairs of films rightly, and wrongly makes nitride faster than silica in dilute HF, and Ge slower than Si in H₂O₂.", {"for": ["no further water molecules", "1 further water molecule"], "about": "The continuum alone hydrates a small ion too weakly, so with few waters the separate reactants lie too high, by tens of kJ/mol where there are none, and the levels above them are too low. The barrier can still be much higher, with so little water to carry a proton or hydrate the group that leaves."}, "Water's own path also runs in such a bath, so a barrier above water's doesn't mean that this etchant slows the step."], "members": [{"member": "no further water molecules", "ωB97M-V": 19.0, "PBE0-D3(BJ)": 21.7, "r²SCAN-D4": 17.3, "LC-ωPBE-D3(BJ)": 23.1, "CCSD(T)": 20.9, "ωB97M-V in C-PCM": 21.5}, {"member": "1 further water molecule", "ωB97M-V": 28.7, "PBE0-D3(BJ)": 33.8, "r²SCAN-D4": 29.2, "LC-ωPBE-D3(BJ)": 33.0, "CCSD(T)": 32.9, "ωB97M-V in C-PCM": 30.6}, {"member": "2 further water molecules", "ωB97M-V": 32.3, "PBE0-D3(BJ)": 40.2, "r²SCAN-D4": 33.7, "LC-ωPBE-D3(BJ)": 37.8, "ωB97M-V in C-PCM": 33.7}, {"member": "3 further water molecules", "ωB97M-V": 30.7, "PBE0-D3(BJ)": 34.9, "r²SCAN-D4": 31.8, "LC-ωPBE-D3(BJ)": 34.2, "CCSD(T)": 35.5, "ωB97M-V in C-PCM": 36.5}, {"member": "4 further water molecules", "ωB97M-V": 36.9, "PBE0-D3(BJ)": 39.3, "r²SCAN-D4": 37.2, "LC-ωPBE-D3(BJ)": 40.7, "ωB97M-V in C-PCM": 33.5}, {"member": "6 further water molecules", "ωB97M-V": 36.7, "PBE0-D3(BJ)": 38.7, "r²SCAN-D4": 35.2, "LC-ωPBE-D3(BJ)": 42.0, "ωB97M-V in C-PCM": 33.2}], "agreement": {"margin": 4.0, "all methods": {"on_each_member's_sign": {"agree": 6, "disagree": 0}, "on_each_pair's_order": {"agree": 5, "disagree": 0, "too_close_to_tell": 10}}, "PBE0-D3(BJ) against ωB97M-V": {"on_each_member's_sign": {"agree": 6, "disagree": 0}, "on_each_pair's_order": {"agree": 8, "disagree": 0, "too_close_to_tell": 7}, "mean_difference": 4.05, "mean_absolute_difference_as_percent_of_the_mean_size": 13.2, "mean_absolute_difference_in_changes_between_members_as_percent_of_their_mean_size": 34.0}, "r²SCAN-D4 against ωB97M-V": {"on_each_member's_sign": {"agree": 6, "disagree": 0}, "on_each_pair's_order": {"agree": 8, "disagree": 0, "too_close_to_tell": 7}, "mean_difference": 0.0167, "mean_absolute_difference_as_percent_of_the_mean_size": 3.5, "mean_absolute_difference_in_changes_between_members_as_percent_of_their_mean_size": 20.4}, "LC-ωPBE-D3(BJ) against ωB97M-V": {"on_each_member's_sign": {"agree": 6, "disagree": 0}, "on_each_pair's_order": {"agree": 10, "disagree": 0, "too_close_to_tell": 5}, "mean_difference": 4.42, "mean_absolute_difference_as_percent_of_the_mean_size": 14.4, "mean_absolute_difference_in_changes_between_members_as_percent_of_their_mean_size": 12.8}, "ωB97M-V in C-PCM against ωB97M-V": {"on_each_member's_sign": {"agree": 6, "disagree": 0}, "on_each_pair's_order": {"agree": 5, "disagree": 0, "too_close_to_tell": 10}, "mean_difference": 0.783, "mean_absolute_difference_as_percent_of_the_mean_size": 10.0, "mean_absolute_difference_in_changes_between_members_as_percent_of_their_mean_size": 56.2}, "CCSD(T) against ωB97M-V": {"on_each_member's_sign": {"agree": 3, "disagree": 0}, "on_each_pair's_order": {"agree": 2, "disagree": 0, "too_close_to_tell": 1}, "mean_difference": 3.63, "mean_absolute_difference_as_percent_of_the_mean_size": 13.9, "mean_absolute_difference_in_changes_between_members_as_percent_of_their_mean_size": 24.8}}}]}